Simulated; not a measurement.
{"material": "amorphous Si₄₃Y₃₄Al₂₃ oxide", "family": "silicate, aluminate and oxynitride glasses", "design": {"Al": 23, "Mg": 0, "Sr": 0, "La": 0, "Y": 34, "Sc": 0, "Ta": 0, "Ti": 0, "nitrogen": 0}, "nominal_atomic_percent": {"Si": 15.84, "Y": 12.52, "Al": 8.47, "O": 63.17}, "method": "One small cell of this glass, which a learned potential quenched from the melt. r²SCAN in the DFT code relaxed the atoms without spin, in a cell whose volume the potential had set, and HSE06 was run on the result. A gap lies between a cell's highest filled and lowest empty levels at Γ, so tail and defect states count. The formation energy is from the elements' crystals and O₂ and N₂ molecules, with no correction. The quench is many orders of magnitude faster than any real melt's, and the glass has no hydrogen or pores, so a deposited film may be denser or lighter. This composition may crystallise or unmix when it is really melted.", "check_against_measurements": "None of these values has been checked against measurements.", "atoms_in_the_cell": {"Al": 6, "O": 50, "Si": 13, "Y": 10}, "shows_crystalline_order": false, "formation_energy_ev_per_atom": -3.251, "r2scan_gap_ev": 4.583, "hse06_gap_ev": 5.667, "relaxation": {"converged": true, "steps": 8, "energy_change_ev": -0.108, "largest_force_left_ev_per_angstrom": 0.028}, "structure_from_the_learned_potential": {"cubic_cell_side_angstrom": 10.233, "positions_angstrom": {"Al": [[0.298, 9.658, 7.24], [6.416, 7.412, 9.57], [7.382, 8.992, 6.821], [9.131, 1.653, 7.755], [1.726, 1.739, 2.482], [5.318, 3.159, 7.335]], "O": [[3.26, 6.975, 7.267], [2.152, 3.751, 9.349], [10.145, 5.239, 9.924], [8.003, 8.404, 5.278], [8.707, 8.28, 1.252], [1.971, 5.628, 3.574], [8.832, 5.079, 5.88], [5.195, 6.299, 8.942], [9.884, 3.35, 8.251], [7.718, 2.008, 2.794], [2.505, 0.97, 3.812], [2.125, 3.434, 2.534], [1.142, 5.419, 7.555], [8.668, 2.349, 6.044], [5.258, 2.627, 3.046], [7.325, 6.237, 0.346], [6.803, 4.06, 4.758], [7.267, 8.366, 8.41], [4.74, 2.27, 8.736], [5.893, 0.865, 1.227], [9.316, 3.277, 1.164], [9.749, 3.792, 3.655], [0.897, 10.157, 5.6], [5.773, 8.681, 0.32], [3.449, 0.42, 6.168], [5.772, 0.14, 4.248], [10.231, 1.411, 2.87], [3.227, 9.969, 9.427], [8.815, 10.129, 6.91], [0.892, 8.155, 7.796], [4.158, 4.493, 4.227], [6.571, 7.441, 2.733], [3.996, 8.626, 4.594], [0.951, 7.188, 1.767], [7.797, 1.653, 8.93], [4.285, 4.566, 7.504], [0.506, 0.872, 8.175], [6.98, 3.83, 7.433], [5.75, 9.71, 6.749], [1.216, 6.875, 5.538], [8.656, 6.028, 2.698], [2.249, 1.27, 0.894], [6.317, 3.434, 0.773], [5.774, 6.503, 6.264], [5.095, 2.488, 5.77], [3.8, 5.186, 1.599], [0.081, 9.041, 3.194], [0.804, 9.431, 0.538], [1.747, 2.485, 5.987], [3.098, 9.085, 1.828]], "Si": [[7.88, 3.778, 6.042], [0.757, 4.433, 8.826], [9.212, 2.658, 2.635], [4.763, 9.845, 5.422], [7.784, 6.992, 1.731], [6.324, 2.247, 1.901], [2.399, 9.879, 0.587], [0.045, 8.508, 1.638], [5.311, 3.362, 4.46], [4.673, 6.161, 7.365], [2.139, 1.033, 5.368], [1.645, 6.947, 7.077], [3.134, 4.663, 2.953]], "Y": [[5.998, 0.274, 9.297], [2.039, 7.944, 3.757], [8.107, 3.887, 9.687], [2.513, 1.631, 8.571], [0.733, 4.498, 5.366], [5.232, 9.226, 2.406], [7.327, 6.454, 4.682], [4.341, 4.362, 9.971], [9.03, 0.03, 4.507], [0.332, 5.141, 1.882]]}}, "structure_relaxed_by_dft": {"cubic_cell_side_angstrom": 10.233, "positions_angstrom": {"Al": [[0.309, 9.637, 7.255], [6.395, 7.441, 9.586], [7.364, 8.981, 6.825], [9.171, 1.646, 7.743], [1.757, 1.728, 2.493], [5.276, 3.152, 7.311]], "O": [[3.277, 7.0, 7.244], [2.157, 3.735, 9.38], [10.156, 5.247, 9.892], [7.973, 8.41, 5.272], [8.668, 8.299, 1.269], [1.969, 5.626, 3.545], [8.809, 5.056, 5.894], [5.197, 6.314, 8.93], [9.917, 3.35, 8.22], [7.738, 2.055, 2.767], [2.526, 0.915, 3.803], [2.158, 3.418, 2.528], [1.206, 5.397, 7.554], [8.659, 2.328, 6.04], [5.251, 2.653, 3.006], [7.298, 6.264, 0.348], [6.799, 4.041, 4.752], [7.25, 8.43, 8.447], [4.734, 2.245, 8.715], [5.913, 0.855, 1.235], [9.362, 3.289, 1.146], [9.778, 3.821, 3.623], [0.909, 10.142, 5.608], [5.732, 8.697, 0.328], [3.441, 0.45, 6.19], [5.771, 0.157, 4.268], [0.013, 1.431, 2.887], [3.176, 9.883, 9.447], [8.823, 10.114, 6.912], [0.902, 8.135, 7.817], [4.173, 4.52, 4.206], [6.558, 7.445, 2.753], [3.991, 8.647, 4.614], [0.914, 7.212, 1.797], [7.862, 1.664, 8.942], [4.273, 4.577, 7.504], [0.543, 0.871, 8.15], [6.95, 3.804, 7.422], [5.737, 9.718, 6.772], [1.201, 6.861, 5.545], [8.644, 6.032, 2.68], [2.285, 1.226, 0.905], [6.331, 3.418, 0.729], [5.793, 6.522, 6.275], [5.037, 2.504, 5.742], [3.803, 5.202, 1.589], [0.044, 9.047, 3.217], [0.769, 9.446, 0.57], [1.717, 2.51, 5.88], [3.061, 9.04, 1.868]], "Si": [[7.862, 3.753, 6.046], [0.78, 4.423, 8.819], [9.241, 2.674, 2.618], [4.76, 9.87, 5.437], [7.757, 6.999, 1.736], [6.335, 2.254, 1.879], [2.38, 9.82, 0.621], [10.231, 8.523, 1.658], [5.305, 3.369, 4.441], [4.676, 6.164, 7.355], [2.145, 1.039, 5.356], [1.663, 6.937, 7.083], [3.135, 4.663, 2.939]], "Y": [[6.046, 0.25, 9.303], [2.027, 7.964, 3.766], [8.144, 3.849, 9.656], [2.538, 1.574, 8.684], [0.732, 4.507, 5.353], [5.204, 9.232, 2.441], [7.315, 6.453, 4.672], [4.367, 4.385, 9.963], [9.044, 0.042, 4.541], [0.33, 5.163, 1.861]]}}, "run_times": ["a learned potential's quench at 7 K/ps in LAMMPS, 4 melts to a run, 4 runs (399 to 402 atoms): 2,624 to 2,723 s each on 4 vCPUs (Intel Xeon).", "a learned potential's quench of 6 small cells in LAMMPS (79 atoms): 303 s on 4 vCPUs (AMD EPYC).", "r²SCAN relaxation, 6 runs (79 to 81 atoms): 20 to 76 s each on 16 vCPUs (AMD EPYC, Intel Xeon).", "r²SCAN single point, 6 runs (79 to 81 atoms): 6 to 21 s each on 16 vCPUs (AMD EPYC, Intel Xeon).", "HSE06 single point, 6 runs (79 to 81 atoms): 15 to 29 s each on 16 vCPUs (AMD EPYC, Intel Xeon)."]}